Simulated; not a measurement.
{"reaction": "OsO4 + SiH4 → OsO3(SiH3)(OH)", "what": "Addition in the gas: the H–SiH3 bond of SiH4 adds across Os=O, with SiH3 going to Os.", "about": "One reaction of two uncharged molecules in the gas. The first is a precursor for atomic layer or chemical vapour deposition, a fragment of one or the product of its earlier exchanges, and the other a co-reactant, etchant, by-product or radical that it may meet. Such reactions run where doses overlap, and are only analogues of those on a surface. The reaction was listed by rule, so the same pair may react faster in another way, and its molecules may never have been made. Each is taken as a monomer, though some, such as BH3 and many of Al's, dimerise. Formulas show which atoms are joined, and no multiple bonds.", "method": {"program": "PySCF 2.15.1, in Gaussian basis sets with density fitting. Elements beyond Kr have scalar-relativistic core potentials, and lighter ones no relativity.", "search": "The learned potential OrbMol-v2 searched each molecule's shapes, conformers and spins. It sought the path from random guesses with the bonds half made, and by drawing the free molecules together, and followed each saddle down on both sides. Isomers of one complex are taken to interconvert freely.", "structures": "The lowest few forms of each molecule and the lowest path's saddles were relaxed in ωB97X-D3(BJ), in def2-TZVP with def2-SVP on C and H. So were that path's intermediates, and the reactants' complex and the deepest one where the potential binds them by over 34 kJ/mol, in one whole spin. That functional also gave the harmonic vibrations (by finite differences), the dipoles, the Mayer bond orders and the Hirshfeld charges, whose free atoms are spherical, spin-restricted Hartree–Fock ones.", "energies": "Single points on those structures in def2-TZVPD, with no counterpoise correction. ωB97M-V is the main method, and each molecule has the spin that is lowest in it. Open shells are unrestricted, and so is a singlet saddle, pair's complex or molecule with a partly filled d shell, where ωB97X-D3(BJ) finds that lower. Those states were tested for stability only in that functional, from which the others start. The d⁰ molecules of Cr, Ru and Os were tested too, unless a doubt says otherwise, but are taken as open shells only where all four functionals prefer that by 8 kJ/mol or more, since exact exchange favours it. Other singlet molecules are restricted and untested. r²SCAN has no exact exchange, and usually puts barriers too low. Spin–orbit coupling is left out, but for the levels of free O, OH and halogen atoms, which are from separate first-order PBE0 runs in our DFT code.", "CCSD(T)": "On restricted Hartree–Fock orbitals with a frozen core, in def2-TZVPP, plus MP2's change on going to def2-QZVPP. It isn't extrapolated to a complete basis. Transition metals' outer s and p shells, and the d shells of Ga to Br and In to I, are correlated in these valence bases with no counterpoise correction, which overbinds their saddles and complexes (by up to 26 kJ/mol, or 39%, in a few tests in MP2).", "thermal_terms": "Ideal gases at 1 bar, of rigid rotors with unscaled harmonic vibrations, each in one conformer. The entropy of modes under about 100 cm⁻¹ is damped by Grimme's formula. All the methods share these terms."}, "known_errors": ["Against measurements on small molecules, ωB97M-V missed three of our five marks. Its reaction enthalpies are off by 7 kJ/mol on average (8%) in 27 cases with no transition metal, which passed, and by 20 (24%) in 14 with one, which missed. Its 16 rates of abstraction are off threefold on average, which passed. Its 12 other rates are off twentyfold, and their changes between like cases by 106%, which missed. The worst are its only two of transition metals: Ti(NMe2)4 with NH3 is ten million times too slow, for no known reason, and Fe(CO)4 with H2, which changes spin, 20,000 times too fast. Its 20 activation energies are off by 7 kJ/mol (42%), which missed. In that order CCSD(T), which lacks that Ti case, is off by 6%, 16%, elevenfold, eightfold and 21%. Four more cases have no calculated rate. Nearly all the rates are of silanes and germanes, and none is of Mo, W, Ru, Rh or Ir, nor of an exchange between centres, a silylation, an addition to an oxo or a transfer of O.", "In 47 random cases with a rate, most of them small, a separate search from other random starts gave one over ten times higher in 1 (2%), by 300,000 times, and over ten times lower in 2.", "DFT refines only the potential's lowest saddle for a stage, unless that fails. "], "molecules": {"OsO4": {"spin": "singlet", "charges_e": ["Os +0.97"], "dipole_D": 0.0, "symmetry_number": 12}, "SiH4": {"spin": "singlet", "reacting_bonds": ["H–Si 1.48 Å, order 0.96"], "dipole_D": 0.0, "symmetry_number": 12}, "OsO3(SiH3)(OH)": {"spin": "singlet", "reacting_bonds": ["Os–Si 2.52 Å, order 0.74", "H–O 0.98 Å, order 0.91"], "charges_e": ["Os +0.75"], "dipole_D": 2.57, "symmetry_number": 1}}, "the_parted_bond_in_the_product": "H–Si 3.37 Å, order 0.02", "reaction_enthalpy_at_298_K_kJ_mol": {"ωB97M-V": 7.2, "PW6B95-D3(BJ)": 13.5, "PBE0-D3(BJ)": 12.1, "r²SCAN-D4": 32.9, "CCSD(T)": 21.3, "range": "25.7 kJ/mol, 148% of their mean size", "signs": "agree"}, "of_which_zero_point_kJ_mol": 14.7, "reaction_entropy_at_298_K_J_mol_K": -121.2, "ωB97M-V_reaction_free_energy_at_1_bar_kJ_mol": {"100 °C": 52.6, "200 °C": 64.9, "300 °C": 76.9, "400 °C": 88.7}, "paths": [{"whole_spin": "singlet", "tries": 240, "path": "None was found, which doesn't show that the reaction is slow."}], "doubts": ["Some of these results are doubtful; see the notes after them."], "notes_on_the_results": {"doubts": ["In ωB97X-D3(BJ) OsO3(SiH3)(OH) has a singlet form at least 233 kJ/mol lower, in which a new O–Si bond has formed, so it may not last."]}, "run_times": ["search over shapes, conformers and spins, with the learned potential OrbMol-v2, 3 runs (5 to 10 atoms): 13 to 52 s each on 4 vCPUs (AMD EPYC, Intel Xeon).", "ωB97X-D3(BJ) relaxations and vibrations, and single points in four functionals, in PySCF, 4 runs (5 to 10 atoms): 267 to 1,652 s each on 8 vCPUs (AMD EPYC, Intel Xeon).", "ωB97X-D3(BJ) relaxations and vibrations, and single points in four functionals, in PySCF (5 atoms): 24 s on 4 vCPUs (AMD EPYC).", "search for a reaction's path, with the learned potential OrbMol-v2, 2 runs (10 atoms): 251 to 504 s each on 16 vCPUs (AMD EPYC).", "CCSD(T) in a triple-zeta basis, and MP2 in that and a quadruple-zeta one, in PySCF (5 atoms): 226 s on 8 vCPUs (Intel Xeon).", "CCSD(T) in a triple-zeta basis, and MP2 in that and a quadruple-zeta one, in PySCF (5 atoms): 38 s on 4 vCPUs (AMD EPYC).", "CCSD(T) in a triple-zeta basis, and MP2 in that and a quadruple-zeta one, in PySCF (10 atoms): 1,195 s on 16 vCPUs (AMD EPYC)."]}